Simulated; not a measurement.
{"material": "P4₂/nmc HfO₂(100) on Imma Zn₂SnO₄(100) [spinel (110)]", "family": "junctions of semiconductors and insulators", "design": {"substrate": "Zn2SnO4", "film": "HfO2 P4_2/nmc", "fit": 1}, "method": "One abrupt interface between two stoichiometric slabs in vacuum, at 0 K, with the film strained to the substrate. Indices are on the axes of each space group's standard setting. Each crystal was relaxed beforehand in r²SCAN+rVV10 in VASP. The learned potential PET-MAD ranked its faces and endings, and with D3 chose the arrangement, and but for magnetic metals and some other magnets set the film's thinning and inner displacements and each slab's far face, which DFT holds as they are. r²SCAN+rVV10 in our DFT code (PAW, 480 eV, dipole correction) relaxed up to 6 Å on each side of the interface, and the same atoms of each slab alone, for up to three pairs of endings. The values are those of the pair with the highest work of separation less the cost of its two cuts, which is the potential's less what the bare slabs gain in DFT. Band edges are those of the unstrained bulk crystals in HSE06, plus any spin–orbit shift from r²SCAN in VASP, lined up by the atoms' potentials in each slab's middle, and followed to the interface along any field there.", "check_against_measurements": {"summary": "The valence offsets were compared with published measurements on 103 pairs, whatever face was measured, and the conduction offsets on 40, many of them derived from measured gaps. They were 0.91 and 0.93 eV off (root mean square). Half of the valence offsets were within 0.38 eV, but 19 missed by over 1 eV, and the worst by 3.9 eV. Sorted afterwards, those with a face that is said to be made neutral by a partly filled plane, or with a warning of a field, did no better than predicting no change, and those with a gap of over 6 eV were about 1.2 eV off. The work and the dipole are unchecked. About a fifth of the library was added after this comparison: most of its magnets, ordered alloys and semimetals, every crystal of over 24 atoms, and those with Pr, Nd or a noble gas.", "properties": {"valence offset": {"bar": "missed, with a mean error in a change of 0.92 eV, against a bar of 0.35 and 1.76 for predicting no change", "least_change_taken_as_resolved": "0.95 eV"}, "conduction offset": {"bar": "missed, with a mean error in a change of 0.70 eV, against a bar of 0.35 and 1.42 for predicting no change", "least_change_taken_as_resolved": "0.95 eV"}}}, "known_limit": "Our DFT code often warns that a k-mesh, which is shifted off Γ, lacks the crystal's symmetry. For 107 bulk crystals with that warning, the HSE06 gaps were within 0.1 eV of VASP's. Its effect on the slabs is untested.", "warnings": ["Zn₂SnO₄ is a small ordered cell, which stands for a crystal whose mixed atoms are usually disordered. Its gap and band edges may differ from a random one's by a few tenths of an eV.", "Nothing tests how far the two crystals would react in time, or whether this interface could be grown. Other faces, endings or oxygen contents can give very different values."], "caution": "Some of these results are doubtful; see the notes after them.", "substrate": {"formula": "Zn2SnO4", "space_group": "Imma", "lattice_lengths_A": [5.984, 6.236, 8.66], "face": "(100)", "cells_in_the_ending": 1, "outer_planes_before_relaxing": "ZnSnO₂, Zn₂O₄ at 1.5 Å, Zn₂Sn₂O₄ at 3.0 Å (the cut goes through a plane of Zn₂Sn₂O₄, and leaves it partly filled, with ZnSnO₂)", "on_the_relaxed_bare_face": "each element's outermost atom lies at a depth of 0.0 Å for O, 0.5 Å for Sn and 0.9 Å for Zn", "hse06_gap_eV": 2.82, "r2scan_rvv10_gap_without_spin_orbit_coupling_eV": 1.53, "spin_orbit_coupling_included": true, "bare_ionisation_energy_eV": 7.63, "bare_electron_affinity_eV": 4.82}, "film": {"formula": "HfO2", "space_group": "P4_2/nmc", "lattice_lengths_A": [3.564, 3.564, 5.152], "face": "(100)", "cells_in_the_ending": 1, "outer_planes_before_relaxing": "HfO₂, HfO₂ at 1.8 Å", "on_the_relaxed_bare_face": "each element's outermost atom lies at a depth of 0.0 Å for O and 0.3 Å for Hf", "note": "The lattice lengths are the unstrained crystal's, and the bare levels the strained film's.", "hse06_gap_eV": 6.3, "r2scan_rvv10_gap_without_spin_orbit_coupling_eV": 5.16, "spin_orbit_coupling_included": true, "bare_ionisation_energy_eV": 7.05, "bare_electron_affinity_eV": 0.75}, "fit": "3 cells of HfO₂(100) on 1 of Zn₂SnO₄(100), with [011] along [010], in 54.0 Å² and 211 atoms; the film is strained by +0.2% and −2.1% in the plane and +0.7% along its normal", "values": {"valence_offset_eV": -0.86, "conduction_offset_eV": 2.63, "work_of_separation_J_per_m2": 2.3, "shortest_distance_across_A": 1.94, "interface_dipole_eV": -1.44, "alignment": "straddling (type I), with the lower conduction edge in Zn₂SnO₄ and the higher valence edge in Zn₂SnO₄"}, "standard_errors": {}, "definitions": {"valence_offset_eV": "The film's valence edge less the substrate's.", "conduction_offset_eV": "The film's conduction edge less the substrate's.", "work_of_separation_J_per_m2": "The energy to part the interface into two relaxed slabs, with the film still strained.", "shortest_distance_across_A": "The shortest distance between an atom of the substrate and one of the film.", "interface_dipole_eV": "How far joining raises the film's levels against the substrate's, from where a common vacuum level puts them."}, "search": ["the learned potential PET-MAD, with D3's dispersion, relaxed 48 placings of 2 pairs of endings, and has a work of separation of 2.27 J/m² for this one", "Zn₂SnO₄ ends, before relaxing and in one cell of its face, in ZnSnO₂, Zn₂O₄ at 1.5 Å, Zn₂Sn₂O₄ at 3.0 Å (the cut goes through a plane of Zn₂Sn₂O₄, and leaves it partly filled, with ZnSnO₂)", "HfO₂ ends, before relaxing and in one cell of its face, in HfO₂, HfO₂ at 1.8 Å", "Zn₂SnO₄'s indices are on its ordered cell's axes, and its (100) is the (110) face of its parent spinel"], "other_endings": ["in the same DFT with Zn₂SnO₄ ending in ZnO₂, Zn₂Sn₂O₄ at 1.5 Å, Zn₂O₄ at 3.0 Å (the cut goes through a plane of Zn₂O₄, and leaves it partly filled, with ZnO₂), which ranks 0.66 J/m² behind: valence offset +0.16 eV, conduction offset +3.64 eV, dipole −0.17 eV and work of separation 1.51 J/m², with a bare ionisation energy of 7.38 eV for Zn₂SnO₄ and O–Zn nearest across (its joined cell's furthest atom, of O, moved 0.83 Å)"], "bonding": "shortest distance across 1.94 Å (O–Zn, the film's atom first); contacts within 1.17 times their covalent radii and 0.7 Å of both atoms' shortest: O–Zn 3.7 per nm² at 1.94–2.00 Å, Hf–O 5.6 per nm² at 2.00–2.25 Å, O–Sn 3.7 per nm² at 2.03–2.12 Å", "structure": {"cell_A": [[6.236, 0.0, 0.0], [0.0, 8.66, 0.0], [0.0, 0.0, 57.6]], "symbols": "Zn Sn O O O O Zn Zn O O Zn Zn Sn Sn O O O O O O Zn Zn O O Zn Zn Sn Sn O O O O O O Zn Zn O O Zn Zn Sn Sn O O O O O O Zn Zn O O Zn Zn Sn Sn O O O O O O Zn Zn O O Zn Zn Sn Sn O O O O O O Zn Zn O O Zn Zn Sn Sn O O O O O O Zn Zn O O Zn Zn Sn Sn O O O O O O Zn Zn O O Zn Sn O O Hf O O Hf O O Hf O O Hf O O Hf O O Hf O O Hf O O Hf O O Hf O O Hf O O Hf O O Hf O O Hf O O Hf O O Hf O O Hf O O Hf O O Hf O O Hf O O Hf O O Hf O O Hf O O Hf O O Hf O O Hf O O Hf O O Hf O O Hf O O Hf O O Hf O O Hf O O Hf O O Hf O O", "substrate_atoms": 112, "positions_from_the_learned_potential_A": [[0.74, 5.5, 7.72], [0.14, 8.66, 7.56], [0.67, 1.8, 7.12], [6.04, 6.8, 6.93], [1.66, 8.51, 8.82], [4.75, 8.6, 8.72], [1.65, 1.9, 8.8], [4.63, 6.72, 9.01], [1.52, 4.31, 8.85], [4.72, 4.63, 8.91], [4.68, 1.18, 10.22], [1.56, 7.45, 10.39], [3.13, 4.35, 10.21], [6.2, 4.28, 10.33], [3.19, 6.37, 10.36], [3.03, 2.31, 10.16], [6.18, 6.35, 10.36], [0.12, 2.26, 10.28], [4.64, 4.3, 11.7], [1.58, 4.3, 11.66], [4.68, 6.45, 11.84], [1.57, 2.18, 11.79], [4.67, 8.65, 11.89], [1.56, 0.05, 11.92], [1.56, 5.55, 13.29], [4.68, 3.11, 13.29], [0.0, 0.0, 13.29], [3.12, 0.0, 13.29], [0.11, 2.04, 13.29], [6.13, 6.62, 13.29], [3.01, 2.04, 13.29], [3.22, 6.62, 13.29], [1.56, 0.01, 14.69], [4.68, 8.65, 14.69], [1.56, 2.16, 14.79], [4.68, 6.49, 14.79], [1.56, 4.32, 14.88], [4.68, 4.34, 14.88], [4.68, 1.22, 16.28], [1.56, 7.44, 16.28], [3.12, 4.33, 16.28], [0.0, 4.33, 16.28], [3.22, 6.37, 16.28], [3.01, 2.29, 16.28], [6.13, 6.37, 16.28], [0.11, 2.29, 16.28], [4.68, 4.34, 17.68], [1.56, 4.32, 17.68], [4.68, 6.49, 17.78], [1.56, 2.16, 17.78], [4.68, 8.65, 17.88], [1.56, 0.01, 17.88], [1.56, 5.55, 19.28], [4.68, 3.11, 19.28], [0.0, 0.0, 19.28], [3.12, 0.0, 19.28], [0.11, 2.04, 19.28], [6.13, 6.62, 19.28], [3.01, 2.04, 19.28], [3.22, 6.62, 19.28], [1.56, 0.01, 20.67], [4.68, 8.65, 20.67], [1.56, 2.16, 20.77], [4.68, 6.49, 20.77], [1.56, 4.32, 20.87], [4.68, 4.34, 20.87], [4.68, 1.22, 22.27], [1.56, 7.44, 22.27], [3.12, 4.33, 22.27], [0.0, 4.33, 22.27], [3.22, 6.37, 22.27], [3.01, 2.29, 22.27], [6.13, 6.37, 22.27], [0.11, 2.29, 22.27], [4.68, 4.34, 23.67], [1.56, 4.32, 23.67], [4.68, 6.49, 23.76], [1.56, 2.16, 23.76], [4.68, 8.65, 23.86], [1.56, 0.01, 23.86], [1.56, 5.55, 25.26], [4.68, 3.11, 25.26], [0.0, 0.0, 25.26], [3.12, 0.0, 25.26], [0.11, 2.04, 25.26], [6.13, 6.62, 25.26], [3.01, 2.04, 25.26], [3.22, 6.62, 25.26], [1.56, 0.01, 26.63], [4.68, 8.63, 26.68], [1.57, 2.2, 26.71], [4.67, 6.43, 26.71], [1.55, 4.34, 26.87], [4.68, 4.34, 26.87], [4.68, 1.19, 28.26], [1.58, 7.41, 28.2], [3.1, 4.34, 28.31], [0.0, 4.33, 28.29], [3.25, 6.37, 28.18], [3.06, 2.27, 28.19], [6.13, 6.39, 28.34], [0.04, 2.27, 28.21], [4.69, 4.34, 29.65], [1.54, 4.1, 29.63], [4.73, 6.78, 29.64], [1.5, 1.99, 29.52], [4.79, 0.15, 30.36], [1.53, 0.04, 29.62], [4.65, 2.98, 31.0], [2.85, 8.61, 31.05], [2.88, 2.04, 31.14], [3.27, 6.62, 30.92], [3.84, 5.82, 50.34], [3.73, 3.73, 50.67], [1.74, 5.11, 50.61], [4.84, 2.96, 49.04], [4.93, 5.08, 48.8], [2.81, 6.52, 48.77], [3.54, 6.08, 46.84], [3.27, 4.07, 46.85], [1.17, 5.48, 46.99], [4.51, 3.18, 45.15], [4.71, 5.22, 45.15], [2.63, 6.66, 45.15], [3.49, 6.1, 43.35], [3.29, 4.05, 43.36], [1.2, 5.5, 43.36], [4.51, 3.18, 41.56], [4.71, 5.22, 41.56], [2.63, 6.66, 41.56], [3.49, 6.1, 39.76], [3.29, 4.05, 39.77], [1.2, 5.5, 39.77], [4.51, 3.18, 37.97], [4.71, 5.22, 37.97], [2.63, 6.66, 37.97], [3.55, 6.09, 36.21], [3.29, 3.97, 36.04], [1.12, 5.4, 36.12], [4.56, 3.2, 34.46], [4.81, 5.35, 34.58], [2.58, 6.62, 34.4], [3.72, 6.01, 32.76], [3.97, 3.95, 32.61], [1.71, 5.11, 32.58], [1.76, 2.94, 50.34], [1.65, 0.84, 50.67], [5.9, 2.22, 50.61], [2.76, 0.07, 49.04], [2.85, 2.19, 48.8], [0.73, 3.63, 48.77], [1.46, 3.19, 46.84], [1.2, 1.18, 46.85], [5.33, 2.59, 46.99], [2.43, 0.29, 45.15], [2.63, 2.34, 45.15], [0.56, 3.77, 45.15], [1.41, 3.21, 43.35], [1.21, 1.16, 43.36], [5.36, 2.61, 43.36], [2.43, 0.29, 41.56], [2.63, 2.34, 41.56], [0.56, 3.77, 41.56], [1.41, 3.21, 39.76], [1.21, 1.16, 39.77], [5.36, 2.61, 39.77], [2.43, 0.29, 37.97], [2.63, 2.34, 37.97], [0.56, 3.77, 37.97], [1.34, 3.23, 36.17], [1.26, 1.14, 36.11], [5.42, 2.62, 36.26], [2.24, 0.14, 34.42], [2.65, 2.2, 34.11], [0.47, 3.64, 34.24], [1.72, 3.12, 32.5], [1.42, 0.14, 32.49], [0.03, 2.23, 31.72], [5.92, 0.05, 50.34], [5.8, 6.61, 50.67], [3.82, 8.0, 50.61], [0.68, 5.84, 49.04], [0.77, 7.96, 48.8], [4.89, 0.74, 48.77], [5.62, 0.31, 46.84], [5.35, 6.95, 46.85], [3.25, 8.37, 46.99], [0.35, 6.06, 45.15], [0.55, 8.11, 45.15], [4.71, 0.88, 45.15], [5.57, 0.32, 43.35], [5.36, 6.94, 43.36], [3.28, 8.39, 43.36], [0.35, 6.06, 41.56], [0.55, 8.11, 41.56], [4.71, 0.88, 41.56], [5.57, 0.32, 39.76], [5.36, 6.94, 39.77], [3.28, 8.39, 39.77], [0.35, 6.06, 37.97], [0.55, 8.11, 37.97], [4.71, 0.88, 37.97], [5.57, 0.3, 36.14], [5.27, 7.01, 36.53], [3.38, 8.46, 36.07], [0.55, 5.88, 34.07], [0.39, 7.91, 34.6], [5.24, 1.28, 34.16], [5.68, 0.21, 32.43], [5.68, 6.69, 32.45], [3.74, 8.3, 32.95]], "relaxed_positions_A": [[0.74, 5.5, 7.72], [0.14, 8.66, 7.56], [0.67, 1.8, 7.12], [6.04, 6.8, 6.93], [1.66, 8.51, 8.82], [4.75, 8.6, 8.72], [1.65, 1.9, 8.8], [4.63, 6.72, 9.01], [1.52, 4.31, 8.85], [4.72, 4.63, 8.91], [4.68, 1.18, 10.22], [1.56, 7.45, 10.39], [3.13, 4.35, 10.21], [6.2, 4.28, 10.33], [3.19, 6.37, 10.36], [3.03, 2.31, 10.16], [6.18, 6.35, 10.36], [0.12, 2.26, 10.28], [4.64, 4.3, 11.7], [1.58, 4.3, 11.66], [4.68, 6.45, 11.84], [1.57, 2.18, 11.79], [4.67, 8.65, 11.89], [1.56, 0.05, 11.92], [1.56, 5.55, 13.29], [4.68, 3.11, 13.29], [0.0, 0.0, 13.29], [3.12, 0.0, 13.29], [0.11, 2.04, 13.29], [6.13, 6.62, 13.29], [3.01, 2.04, 13.29], [3.22, 6.62, 13.29], [1.56, 0.01, 14.69], [4.68, 8.65, 14.69], [1.56, 2.16, 14.79], [4.68, 6.49, 14.79], [1.56, 4.32, 14.88], [4.68, 4.34, 14.88], [4.68, 1.22, 16.28], [1.56, 7.44, 16.28], [3.12, 4.33, 16.28], [0.0, 4.33, 16.28], [3.22, 6.37, 16.28], [3.01, 2.29, 16.28], [6.13, 6.37, 16.28], [0.11, 2.29, 16.28], [4.68, 4.34, 17.68], [1.56, 4.32, 17.68], [4.68, 6.49, 17.78], [1.56, 2.16, 17.78], [4.68, 8.65, 17.88], [1.56, 0.01, 17.88], [1.56, 5.55, 19.28], [4.68, 3.11, 19.28], [0.0, 0.0, 19.28], [3.12, 0.0, 19.28], [0.11, 2.04, 19.28], [6.13, 6.62, 19.28], [3.01, 2.04, 19.28], [3.22, 6.62, 19.28], [1.56, 0.01, 20.67], [4.68, 8.65, 20.67], [1.56, 2.16, 20.77], [4.68, 6.49, 20.77], [1.56, 4.32, 20.87], [4.68, 4.34, 20.87], [4.68, 1.22, 22.27], [1.56, 7.44, 22.27], [3.12, 4.33, 22.27], [0.0, 4.33, 22.27], [3.22, 6.37, 22.27], [3.01, 2.29, 22.27], [6.13, 6.37, 22.27], [0.11, 2.29, 22.27], [4.68, 4.34, 23.67], [1.56, 4.32, 23.67], [4.68, 6.49, 23.76], [1.56, 2.16, 23.76], [4.68, 8.65, 23.86], [1.56, 0.01, 23.86], [1.56, 5.55, 25.26], [4.68, 3.11, 25.26], [0.0, 0.0, 25.26], [3.12, 0.0, 25.26], [0.11, 2.04, 25.26], [6.13, 6.62, 25.26], [3.01, 2.04, 25.26], [3.22, 6.62, 25.26], [1.56, 0.01, 26.62], [4.68, 8.62, 26.68], [1.57, 2.2, 26.72], [4.67, 6.43, 26.71], [1.55, 4.34, 26.87], [4.68, 4.34, 26.87], [4.67, 1.18, 28.28], [1.58, 7.41, 28.2], [3.1, 4.33, 28.31], [0.0, 4.32, 28.29], [3.25, 6.37, 28.18], [3.06, 2.27, 28.19], [6.13, 6.38, 28.34], [0.03, 2.27, 28.21], [4.69, 4.34, 29.64], [1.54, 4.1, 29.63], [4.74, 6.77, 29.63], [1.48, 1.99, 29.53], [4.79, 0.15, 30.34], [1.53, 0.04, 29.61], [4.64, 2.98, 30.99], [2.84, 8.6, 31.05], [2.88, 2.03, 31.16], [3.28, 6.62, 30.91], [3.84, 5.83, 50.34], [3.72, 3.73, 50.67], [1.74, 5.11, 50.6], [4.84, 2.96, 49.03], [4.92, 5.08, 48.79], [2.81, 6.52, 48.76], [3.54, 6.08, 46.84], [3.27, 4.07, 46.85], [1.17, 5.48, 46.99], [4.51, 3.18, 45.14], [4.71, 5.23, 45.15], [2.63, 6.66, 45.14], [3.49, 6.1, 43.35], [3.28, 4.05, 43.35], [1.2, 5.5, 43.35], [4.51, 3.18, 41.55], [4.71, 5.23, 41.56], [2.63, 6.66, 41.55], [3.49, 6.1, 39.76], [3.28, 4.05, 39.76], [1.2, 5.5, 39.76], [4.51, 3.18, 37.96], [4.71, 5.23, 37.97], [2.63, 6.66, 37.96], [3.56, 6.09, 36.21], [3.28, 3.97, 36.04], [1.11, 5.4, 36.11], [4.56, 3.2, 34.45], [4.81, 5.35, 34.57], [2.58, 6.63, 34.4], [3.72, 6.02, 32.77], [3.97, 3.95, 32.59], [1.71, 5.13, 32.57], [1.76, 2.94, 50.34], [1.64, 0.84, 50.67], [5.9, 2.23, 50.6], [2.76, 0.07, 49.03], [2.84, 2.19, 48.79], [0.73, 3.63, 48.76], [1.46, 3.2, 46.84], [1.19, 1.18, 46.85], [5.33, 2.6, 46.99], [2.43, 0.29, 45.14], [2.63, 2.34, 45.15], [0.55, 3.77, 45.14], [1.41, 3.21, 43.35], [1.21, 1.17, 43.35], [5.36, 2.62, 43.35], [2.43, 0.29, 41.55], [2.63, 2.34, 41.56], [0.55, 3.77, 41.55], [1.41, 3.21, 39.76], [1.21, 1.17, 39.76], [5.36, 2.62, 39.76], [2.43, 0.29, 37.96], [2.63, 2.34, 37.97], [0.55, 3.77, 37.96], [1.33, 3.24, 36.17], [1.26, 1.15, 36.11], [5.42, 2.62, 36.24], [2.23, 0.15, 34.42], [2.65, 2.21, 34.1], [0.47, 3.64, 34.21], [1.72, 3.14, 32.49], [1.41, 0.08, 32.49], [0.05, 2.22, 31.69], [5.92, 0.05, 50.34], [5.8, 6.62, 50.67], [3.82, 8.0, 50.6], [0.68, 5.85, 49.03], [0.77, 7.96, 48.79], [4.89, 0.75, 48.76], [5.62, 0.31, 46.84], [5.35, 6.95, 46.85], [3.25, 8.37, 46.99], [0.35, 6.07, 45.14], [0.55, 8.11, 45.15], [4.71, 0.89, 45.14], [5.56, 0.33, 43.35], [5.36, 6.94, 43.35], [3.28, 8.39, 43.35], [0.35, 6.07, 41.55], [0.55, 8.11, 41.56], [4.71, 0.89, 41.55], [5.56, 0.33, 39.76], [5.36, 6.94, 39.76], [3.28, 8.39, 39.76], [0.35, 6.07, 37.96], [0.55, 8.11, 37.97], [4.71, 0.89, 37.96], [5.57, 0.3, 36.13], [5.27, 7.01, 36.53], [3.38, 8.46, 36.06], [0.54, 5.89, 34.07], [0.4, 7.9, 34.63], [5.26, 1.29, 34.13], [5.67, 0.22, 32.4], [5.68, 6.69, 32.45], [3.75, 8.31, 32.94]], "largest_force_eV_per_A": 0.061}, "notes_on_the_results": {"warnings": ["Zn₂SnO₄'s bare levels, and so the dipole, are those of its partly filled plane, and may be far from a real surface's. So may the line-up, where the crystals hardly bond.", "The joined cell has rearranged, moving an atom of O in HfO₂ by 1.3 Å, and another search could end elsewhere."]}, "run_times": ["structure search with the learned potential PET-MAD and D3 (211 atoms): 773 s on 16 vCPUs (AMD EPYC).", "r²SCAN+rVV10 potentials and edges of a bulk crystal in our DFT code, 2 runs (6 to 14 atoms): 4 to 10 s each on 16 vCPUs (AMD EPYC).", "HSE06 band edges of a bulk crystal in our DFT code, 2 runs (6 to 14 atoms): 7 to 15 s each on 16 vCPUs (AMD EPYC).", "r²SCAN+rVV10 relaxation of a slab in our DFT code, 5 runs (99 to 211 atoms): 103 to 1,097 s each on 16 vCPUs (AMD EPYC).", "r²SCAN+rVV10 single point of a slab in our DFT code, 2 runs (211 atoms): 233 to 564 s each on 60 vCPUs (AMD EPYC, Intel Xeon).", "r²SCAN+rVV10 single point of a slab in our DFT code, 3 runs (99 to 112 atoms): 77 to 112 s each on 16 vCPUs (AMD EPYC)."]}